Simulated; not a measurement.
{"subject": "Segregation of Ga to the Σ3 (111)[1-10] symmetric tilt boundary of Mo (bcc)", "series": ["Guests at the Σ3 (111)[1-10] symmetric tilt boundary of Mo (bcc), in which the guest changes", "Ga at the grain boundaries of Mo (bcc), in which the boundary changes", "Ga at the Σ3 (111)[1-10] symmetric tilt boundary of bcc metals, in which the host changes"], "method": "Plane-wave PAW r²SCAN, at a cutoff of 450 eV, with no spin–orbit coupling, zero-point energy or entropy. The periodic cell has 120 sites and one guest for every 0.69 nm² of the boundary, 8.9 Å from its images. Its size is fixed, and its second boundary, whose atoms are held, is 13.9 Å away. The learned potential PET-MAD proposed forms at the boundary from 24 starts. r²SCAN relaxed 7 of those forms, mostly the likeliest to be lowest. The perfect crystal, in a cell of 128 sites, was searched likewise. The starts had the guest both on sites and in holes, and an atom that it replaces goes to the perfect crystal. The boundary has more symmetry than the whole cell, so some of the forms that were relaxed may be near copies. Only the lowest of any that match is listed. A guest beside a vacancy wasn't tried, and a large one may lie lower there. Relaxations ran to 0.015 eV/Å, looser than the program's default, on 6 k-points with a Gaussian smearing of 0.25 eV. Each energy is a single point on 30 k-points, at a smearing of 0.15 eV, with a search for lower electronic states, extrapolated to no smearing. In those the program solves a few k-points and interpolates to the rest, which isn't its default, and the search's trials take a coarser mesh. The other cells' meshes are about as dense. The other methods are such single points on r²SCAN's lowest structures, scaled to their own volume of Mo: PBEsol (300 eV, lengths × 0.9932) and RPBE (300 eV, lengths × 1.008). Neighbours are an element's atoms up to 1.25 times as far as its nearest. A segregation energy is a form's energy less that of the guest's lowest form in the perfect crystal, so a negative one means that the boundary binds it. Whether the guest would dissolve or precipitate isn't tested.", "known_errors": "In our tests on 14 cases in metals, twice the area moved the lowest segregation energy by 0.04 eV on average (6% of the mean size, and at most 0.20 eV), and the change in the work of separation by 0.05 eV on average (5% of the mean size, and at most 0.39 eV). Harder searches on other potentials found a form over 0.05 eV lower, in the bulk or at the boundary, in none of 40 random cases, and on the faces in 1 of 40.", "lab_check": "This sort missed its lab check, of segregation energies in metals. Differences between guests' enthalpies in one metal were off by 0.43 eV, or 139% of their measured size. The median of three of our higher-energy boundaries stood for a polycrystal. Ours is the lowest site's energy at 0 K, while a measurement is made hot, and averages over many sites.", "clean_boundary": {"method": "r²SCAN", "crystal": "bcc", "sigma": 3, "disorientation_deg": 60.0, "energy_J_m2": 2.026, "excess_volume_A": 0.26, "work_of_separation_J_m2": 4.41, "roomiest_hole_radius_A": 2.1, "roomiest_hole_radius_in_the_bulk_A": 1.76, "repeat_in_coincidence_cells": 1, "found_by": "A search of 2,861 trials on interatomic potentials, ranked by the learned PET-MAD, varied the grains' slide, the boundary's number of atoms and its repeat, at the crystal's composition. r²SCAN relaxed the lowest candidates, and this is the lowest of those that ended soundly, or the simplest that ties with it. Another form lies within 3% of its energy."}, "in_the_perfect_crystal": [{"form": "in place of Mo", "r²SCAN": {"site_without_the_guest": {"neighbours": "14 Mo at a mean 2.91 Å", "Voronoi_volume_A3": 15.6}, "guest_to_neighbours_A": {"Mo": [2.76, 2.76, 2.76, 2.76, 2.76, 2.76, 2.76, 2.76, 3.11, 3.11, 3.11, 3.11, 3.11, 3.11]}, "guest_Voronoi_volume_A3": 15.9, "largest_move_of_the_host_A": 0.04, "guest_Bader_charge_e": -0.21}}], "at_the_boundary": [{"form": "in place of Mo, 1.2 Å from the plane (the tightest site)", "r²SCAN": {"site_without_the_guest": {"neighbours": "10 Mo at a mean 2.76 Å", "Voronoi_volume_A3": 15.4}, "guest_to_neighbours_A": {"Mo": [2.47, 2.53, 2.66, 2.67, 2.67, 2.8, 2.87, 2.92, 2.93, 2.94, 3.03]}, "guest_Voronoi_volume_A3": 15.3, "largest_move_of_the_host_A": 0.11, "guest_Bader_charge_e": -0.49, "segregation_energy_eV": -0.6}}, {"form": "in place of Mo, on the plane (the roomiest site)", "r²SCAN": {"site_without_the_guest": {"neighbours": "14 Mo at a mean 3.00 Å", "Voronoi_volume_A3": 18.1}, "guest_to_neighbours_A": {"Mo": [2.8, 2.8, 2.84, 2.84, 2.85, 2.87, 2.96, 2.98, 3.07, 3.09, 3.2, 3.22, 3.3, 3.31]}, "guest_Voronoi_volume_A3": 18.3, "largest_move_of_the_host_A": 0.07, "guest_Bader_charge_e": -0.19, "segregation_energy_eV": -0.44}}, {"form": "in place of Mo, 1.9 Å from the plane", "r²SCAN": {"site_without_the_guest": {"neighbours": "13 Mo at a mean 2.93 Å", "Voronoi_volume_A3": 17.0}, "guest_to_neighbours_A": {"Mo": [2.69, 2.7, 2.7, 2.78, 2.78, 2.79, 2.86, 3.01, 3.15, 3.19, 3.19, 3.2, 3.25]}, "guest_Voronoi_volume_A3": 17.3, "largest_move_of_the_host_A": 0.05, "guest_Bader_charge_e": -0.2, "segregation_energy_eV": -0.15}}, {"form": "interstitial, on the plane", "r²SCAN": {"nearest_site_of_the_clean_cell_A": 1.92, "guest_to_neighbours_A": {"Mo": [2.35, 2.35, 2.66, 2.66, 2.66, 2.8, 2.8, 2.83, 2.85, 2.9, 2.91]}, "guest_Voronoi_volume_A3": 13.9, "largest_move_of_the_host_A": 0.44, "guest_Bader_charge_e": -0.41, "segregation_energy_eV": -0.02}}], "lowest_form": {"segregation_energy_eV": {"r²SCAN": -0.6, "PBEsol": -0.48, "RPBE": -0.47}, "agreement": "The methods agree on the sign. In r²SCAN, PBEsol and RPBE the boundary binds the guest. They span 0.13 eV, or 22% of the largest."}, "cohesion": {"method": "The cell is parted at the weakest cut that was found for the clean boundary (others may be as weak) by 13 Å of vacuum, with a dipole correction, and relaxed. The change in the work of separation is the guest's energy on the faces less that in its lowest form at the boundary (Rice and Wang's measure), so a positive one strengthens it and a negative one embrittles it. This is ideal brittle parting, with no plasticity, and it matters only as far as the guest gathers there. r²SCAN relaxed 3 of the potential's forms on the faces.", "lab_check": "This sort passed its lab check, of the sign of a guest's effect on cohesion in metals. Most of those measurements are loose, and the size of the change is unchecked.", "with_the_guest_in_its_lowest_form_on_or_just_under_either_face": {"form": "added, 1.0 Å beyond the outermost plane of a face", "r²SCAN": {"guest_to_neighbours_A": {"Mo": [2.61, 2.75, 2.75, 2.76, 3.02, 3.02, 3.02]}, "largest_move_of_the_host_A": 0.21, "guest_Bader_charge_e": -0.32, "change_in_work_function_eV": 0.22, "segregation_energy_eV": -1.38}, "change_in_work_of_separation_eV_per_guest": {"r²SCAN": -0.78, "PBEsol": -0.83, "RPBE": -0.85}, "at_this_coverage": {"r²SCAN": {"J_m2": -0.18, "percent_of_the_clean_work": -4.1}}, "agreement": "The methods agree on the sign. In r²SCAN, PBEsol and RPBE it lowers the work of separation of the boundary. They span 0.07 eV, or 8% of the largest."}, "with_the_guest_left_where_that_cut_finds_it": {"form": "in place of Mo, 0.6 Å beneath the outermost plane of a face, though open to the vacuum", "r²SCAN": {"site_without_the_guest": {"neighbours": "10 Mo at a mean 2.79 Å"}, "guest_to_neighbours_A": {"Mo": [2.71, 2.71, 2.71, 2.73, 2.74, 2.74, 2.85, 3.13, 3.14, 3.14]}, "largest_move_of_the_host_A": 0.11, "guest_Bader_charge_e": -0.39, "change_in_work_function_eV": -0.08, "segregation_energy_eV": -0.64}, "change_in_work_of_separation_eV_per_guest": {"r²SCAN": -0.04, "PBEsol": -0.09, "RPBE": -0.13}, "at_this_coverage": {"r²SCAN": {"J_m2": -0.01, "percent_of_the_clean_work": -0.2}}, "agreement": "In PBEsol and RPBE it lowers the work of this parting, which isn't the easiest. In r²SCAN the value is within 0.05 eV of zero. They span 0.09 eV, or 69% of the largest."}}, "structure": {"about": "The lowest form at the boundary, relaxed in r²SCAN, in Å, from the guest outwards. The boundary is normal to z.", "cell": [[8.912, 0.0, 0.0], [4.456, 7.718, 0.0], [0.0, 0.0, 27.811]], "atoms": "Ga 0.00 0.00 0.00; Mo -0.09 0.24 -2.46; Mo 0.01 0.00 2.53; Mo -2.25 1.30 0.57; Mo 2.26 1.29 0.57; Mo 0.01 -2.61 0.57; Mo 2.16 -1.14 -1.38; Mo -2.25 -1.14 -1.37; Mo -2.18 -1.28 1.47; Mo 0.01 2.54 1.47; Mo 2.21 -1.27 1.46; Mo -0.04 2.71 -1.36; Mo -0.09 -2.32 -3.28; Mo 2.13 1.54 -3.25; Mo -2.22 1.28 3.33; Mo 0.02 -2.58 3.33; Mo 2.25 1.28 3.33; Mo -2.31 1.54 -3.23; Mo -2.23 3.84 -0.14; Mo -4.44 0.01 -0.15; Mo 2.26 3.84 -0.13; Mo 2.12 -1.01 -4.20; Mo 2.14 -3.57 -2.55; Mo -2.32 -1.01 -4.19; Mo -2.22 -1.29 4.23; Mo 0.01 2.58 4.23; Mo 2.25 -1.29 4.23; Mo -2.33 -3.58 -2.55; Mo -0.10 2.82 -4.18; Mo 4.35 0.24 -2.57; Mo -4.45 -0.02 2.43; Mo -2.23 -3.85 2.44; Mo -0.09 0.26 -5.12; Mo -4.45 -2.57 0.51; Mo 0.01 0.00 5.17; Mo 4.42 2.70 -1.35; Mo 4.47 2.57 1.52; Mo -4.54 -2.32 -3.27; Mo -4.44 -2.57 3.29; Mo -0.10 -2.30 -6.02; Mo 2.13 1.55 -6.02; Mo -2.22 1.28 6.06; Mo 0.01 -2.58 6.06; Mo 2.24 1.28 6.06; Mo 2.14 -3.61 -5.13; Mo -2.32 1.55 -6.02; Mo 4.47 2.57 4.22; Mo 4.36 2.84 -4.19; Mo -2.32 -3.61 -5.13; Mo 4.36 0.26 -5.13; Mo -4.44 -0.01 5.15; Mo -2.21 3.86 5.15; Mo -2.22 -3.86 5.15; Mo 2.13 -1.02 -6.92; Mo -2.32 -1.02 -6.92; Mo -2.21 -1.29 6.98; Mo 0.01 2.56 6.98; Mo 2.24 -1.29 6.98; Mo -0.10 2.83 -6.92; Mo -0.10 0.26 -7.84; Mo -4.55 -2.31 -6.02; Mo 0.02 -0.01 7.89; Mo -4.44 -2.58 6.06; Mo -6.66 -3.85 2.44; Mo 4.36 2.84 -6.92; Mo 4.47 2.57 6.97; Mo 2.13 -3.59 -7.84; Mo -2.32 -3.59 -7.84; Mo 4.36 0.26 -7.84; Mo -4.44 -0.01 7.88; Mo -2.21 3.85 7.88; Mo -0.10 -2.31 -8.75; Mo 2.24 3.85 7.88; Mo 2.13 1.55 -8.75; Mo -2.22 1.29 8.77; Mo 0.01 -2.57 8.77; Mo 2.24 1.29 8.77; Mo -2.33 1.55 -8.75; Mo 2.13 -1.02 -9.67; Mo -2.33 -1.02 -9.67; Mo 0.02 2.57 9.71; Mo -2.21 -1.29 9.71; Mo 2.25 -1.29 9.71; Mo -0.10 2.83 -9.67; Mo -4.55 -2.31 -8.75; Mo -4.44 -2.57 8.77; Mo -0.10 0.27 -10.57; Mo 0.01 0.01 10.65; Mo 4.36 2.83 -9.67; Mo 4.47 2.57 9.71; Mo 2.13 -3.59 -10.57; Mo -2.32 -3.59 -10.57; Mo 4.36 0.26 -10.57; Mo -4.44 0.01 10.65; Mo -2.22 -3.85 10.65; Mo -2.21 1.28 11.35; Mo 0.02 -2.57 11.35; Mo 2.24 1.28 11.35; Mo -0.09 -2.31 -11.46; Mo 2.13 1.54 -11.46; Mo -2.32 1.54 -11.47; Mo -4.44 -2.57 11.35; Mo -4.55 -2.31 -11.46; Mo 2.13 -1.02 -12.40; Mo -2.33 -1.02 -12.40; Mo -0.10 2.84 -12.40; Mo 2.19 -1.15 12.56; Mo -2.27 -1.15 12.56; Mo -0.04 2.70 12.56; Mo -6.67 -3.85 10.65; Mo -0.09 0.25 -13.34; Mo 4.36 2.84 -12.40; Mo 4.42 2.70 12.56; Mo -0.10 -2.31 13.77; Mo 2.13 -3.60 -13.34; Mo -2.32 -3.60 -13.34; Mo 2.13 1.55 13.77; Mo 4.36 0.25 -13.34; Mo -2.32 1.55 13.77; Mo -4.55 -2.31 13.77"}, "run_times": ["relaxations with the learned potential PET-MAD, which propose the guest's sites, 3 runs (120 to 128 atoms): 54 to 129 s each on 16 vCPUs (AMD EPYC, Intel Xeon).", "r²SCAN relaxation, 13 runs (120 to 129 atoms): 177 to 969 s each on 8 vCPUs (AMD EPYC, Intel Xeon).", "r²SCAN single point, with a search for lower electronic states, in the DFT code, 8 runs (120 to 128 atoms): 340 to 1,672 s each on 16 vCPUs (AMD EPYC, Intel Xeon).", "PBEsol stresses of the perfect crystal, for its lattice, in the DFT code (1 atoms): 5 s on 16 vCPUs (AMD EPYC).", "PBEsol single point, with a search for lower electronic states, in the DFT code, 3 runs (120 to 128 atoms): 144 to 467 s each on 16 vCPUs (AMD EPYC, Intel Xeon).", "RPBE stresses of the perfect crystal, for its lattice, in the DFT code (1 atoms): 4 s on 16 vCPUs (AMD EPYC).", "RPBE single point, with a search for lower electronic states, in the DFT code, 3 runs (120 to 128 atoms): 100 to 715 s each on 16 vCPUs (AMD EPYC, Intel Xeon).", "r²SCAN single point, with a search for lower electronic states, in the DFT code, 2 runs (120 atoms): 47 to 62 s each on one H200.", "PBEsol single point, with a search for lower electronic states, in the DFT code, 2 runs (120 atoms): 24 s each on one H200.", "RPBE single point, with a search for lower electronic states, in the DFT code (120 atoms): 23 s on one H200.", "r²SCAN relaxation, in which at least one calculation stopped for want of memory, 5 runs: 527 to 1,698 s each on 8 vCPUs (AMD EPYC, Intel Xeon).", "r²SCAN relaxation (120 atoms): 19 s on one H200.", "r²SCAN relaxation, 3 runs (120 to 121 atoms): 336 to 376 s each on 16 vCPUs (Intel Xeon).", "r²SCAN relaxation (120 atoms): 16 s on one H100.", "r²SCAN single point, with a search for lower electronic states, in the DFT code, 3 runs (120 to 121 atoms): 70 to 88 s each on one H100.", "PBEsol single point, with a search for lower electronic states, in the DFT code, 2 runs (120 to 121 atoms): 29 to 30 s each on one H100.", "RPBE single point, with a search for lower electronic states, in the DFT code, 3 runs (120 to 121 atoms): 25 to 28 s each on one H100."]}